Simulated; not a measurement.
{"material": "P6₃mc BeO(11-20) on I-43d Bi₄Si₃O₁₂(100)", "family": "junctions of semiconductors and insulators", "design": {"substrate": "Bi4Si3O12", "film": "BeO", "fit": 1}, "method": "One abrupt interface between two stoichiometric slabs in vacuum, at 0 K, with the film strained to the substrate. Indices are on the axes of each space group's standard setting. Each crystal was relaxed beforehand in r²SCAN+rVV10 in VASP. The learned potential PET-MAD ranked its faces and endings, and with D3 chose the arrangement, and but for magnetic metals and some other magnets set the film's thinning and inner displacements and each slab's far face, which DFT holds as they are. r²SCAN+rVV10 in our DFT code (PAW, 480 eV, dipole correction) relaxed up to 6 Å on each side of the interface, and the same atoms of each slab alone, for up to three pairs of endings. The values are those of the pair with the highest work of separation less the cost of its two cuts, which is the potential's less what the bare slabs gain in DFT. Band edges are those of the unstrained bulk crystals in HSE06, plus any spin–orbit shift, lined up by the atoms' potentials in each slab's middle, and followed to the interface along any field there. The spin–orbit shifts of Bi₄Si₃O₁₂ are HSE06's own, on that build. They're how far the whole zone's edges move, against the mean potential, when the coupling is turned on.", "check_against_measurements": {"summary": "The valence offsets were compared with published measurements on 103 pairs, whatever face was measured, and the conduction offsets on 40, many of them derived from measured gaps. They were 0.91 and 0.93 eV off (root mean square). Half of the valence offsets were within 0.38 eV, but 19 missed by over 1 eV, and the worst by 3.9 eV. Sorted afterwards, those with a face that is said to be made neutral by a partly filled plane, or with a warning of a field, did no better than predicting no change, and those with a gap of over 6 eV were about 1.2 eV off. The work and the dipole are unchecked. About a fifth of the library was added after this comparison: most of its magnets, ordered alloys and semimetals, every crystal of over 24 atoms, and those with Pr, Nd or a noble gas.", "properties": {"valence offset": {"bar": "missed, with a mean error in a change of 0.92 eV, against a bar of 0.35 and 1.76 for predicting no change", "least_change_taken_as_resolved": "0.95 eV"}, "conduction offset": {"bar": "missed, with a mean error in a change of 0.70 eV, against a bar of 0.35 and 1.42 for predicting no change", "least_change_taken_as_resolved": "0.95 eV"}}}, "warnings": ["Only those faces of Bi₄Si₃O₁₂ that have small cells were tried, so it may have one of lower energy.", "Nothing tests how far the two crystals would react in time, or whether this interface could be grown. Other faces, endings or oxygen contents can give very different values."], "caution": "Some of these results are doubtful; see the notes after them.", "substrate": {"formula": "Bi4Si3O12", "space_group": "I-43d", "lattice_lengths_A": [10.239, 10.239, 10.239], "face": "(100)", "cells_in_the_ending": 1, "outer_planes_before_relaxing": "O, O at 0.6 Å, Si at 1.2 Å, O₃ at 1.7 Å (the cut goes through a plane of Si₂, and leaves it partly filled, with Si)", "on_the_relaxed_bare_face": "each element's outermost atom lies at a depth of 0.0 Å for O, 1.1 Å for Si and 1.4 Å for Bi", "hse06_gap_eV": 4.69, "r2scan_rvv10_gap_without_spin_orbit_coupling_eV": 4.54, "spin_orbit_coupling_included": true, "bare_ionisation_energy_eV": 7.48, "bare_electron_affinity_eV": 2.79}, "film": {"formula": "BeO", "space_group": "P6_3mc", "lattice_lengths_A": [2.689, 2.689, 4.366], "face": "(11-20)", "cells_in_the_ending": 1, "outer_planes_before_relaxing": "Be₂O₂, Be₂O₂ at 1.3 Å, Be₂O₂ at 2.7 Å", "on_the_relaxed_bare_face": "each element's outermost atom lies at a depth of 0.0 Å for O and 0.2 Å for Be", "note": "The lattice lengths are the unstrained crystal's, and the bare levels the strained film's.", "hse06_gap_eV": 9.59, "r2scan_rvv10_gap_without_spin_orbit_coupling_eV": 8.51, "spin_orbit_coupling_included": false, "bare_ionisation_energy_eV": 8.61, "bare_electron_affinity_eV": -0.98}, "fit": "5 cells of BeO(11-20) on 1 of Bi₄Si₃O₁₂(100), with [2-201] along [001], in 104.8 Å² and 392 atoms; the film is strained by +4.9% and −1.7% in the plane and −0.1% along its normal", "values": {"valence_offset_eV": -0.7, "conduction_offset_eV": 4.2, "work_of_separation_J_per_m2": 0.69, "shortest_distance_across_A": 1.58, "interface_dipole_eV": 0.43, "alignment": "straddling (type I), with the lower conduction edge in Bi₄Si₃O₁₂ and the higher valence edge in Bi₄Si₃O₁₂"}, "standard_errors": {}, "definitions": {"valence_offset_eV": "The film's valence edge less the substrate's.", "conduction_offset_eV": "The film's conduction edge less the substrate's.", "work_of_separation_J_per_m2": "The energy to part the interface into two relaxed slabs, with the film still strained.", "shortest_distance_across_A": "The shortest distance between an atom of the substrate and one of the film.", "interface_dipole_eV": "How far joining raises the film's levels against the substrate's, from where a common vacuum level puts them."}, "search": ["the learned potential PET-MAD, with D3's dispersion, relaxed 64 placings, and has a work of separation of 0.75 J/m² for this one", "Bi₄Si₃O₁₂ ends, before relaxing and in one cell of its face, in O, O at 0.6 Å, Si at 1.2 Å, O₃ at 1.7 Å (the cut goes through a plane of Si₂, and leaves it partly filled, with Si)", "BeO ends, before relaxing and in one cell of its face, in Be₂O₂, Be₂O₂ at 1.3 Å, Be₂O₂ at 2.7 Å"], "other_endings": [], "bonding": "shortest distance across 1.58 Å (Be–O, the film's atom first); contacts within 1.17 times their covalent radii and 0.7 Å of both atoms' shortest: Be–O 3.8 per nm² at 1.58–1.72 Å, O–Bi 1.0 per nm² at 2.26 Å", "structure": {"cell_A": [[10.239, 0.0, 0.0], [0.0, 10.239, 0.0], [0.0, 0.0, 50.4]], "symbols": "O O Si O O O Bi Bi O Si O O Bi Bi O O O O Si Si O O O O Bi Bi O O Si O O Bi Bi O O O O Si Si O O O O Bi Bi O O Si O O Bi Bi O O O O Si Si O O O O Bi Bi O O Si O O Bi Bi O O O O Si Si O O O O Bi Bi O O Si O O Bi Bi O O O O Si Si O O O O Bi Bi O O Si O O Bi Bi O O O O Si Si O O O O Bi Bi O O Si O O Bi Bi O O O O Si Si O O O O Bi Bi O O Si O Bi Bi O O O Si O O Be Be O O Be Be O O Be Be O O Be Be O O Be Be O O Be Be O O Be Be O O Be Be O O Be Be O O Be Be O O Be Be O O Be Be O O Be Be O O Be Be O O Be Be O O Be Be O O Be Be O O Be Be O O Be Be O O Be Be O O Be Be O O Be Be O O Be Be O O Be Be O O Be Be O O Be Be O O Be Be O O Be Be O O Be Be O O Be Be O O Be Be O O Be Be O O Be Be O O Be Be O O Be Be O O Be Be O O Be Be O O Be Be O O Be Be O O Be Be O O Be Be O O Be Be O O Be Be O O Be Be O O Be Be O O Be Be O O Be Be O O Be Be O O Be Be O O Be Be O O Be Be O O Be Be O O Be Be O O Be Be O O Be Be O O Be Be O O Be Be O O Be Be O O Be Be O O Be Be O O", "substrate_atoms": 152, "positions_from_the_learned_potential_A": [[3.49, 2.33, 6.65], [5.06, 0.03, 6.69], [4.61, 1.43, 7.35], [4.05, 5.01, 7.8], [1.18, 4.82, 7.92], [3.74, 0.78, 8.66], [1.82, 2.1, 8.17], [3.84, 8.92, 7.92], [5.82, 2.28, 8.11], [2.65, 5.07, 8.6], [5.63, 8.19, 8.56], [9.8, 1.55, 8.55], [9.57, 5.41, 9.29], [5.77, 4.24, 8.91], [7.5, 6.41, 9.24], [8.19, 3.72, 8.91], [2.71, 3.66, 9.55], [2.65, 6.43, 9.47], [9.01, 2.44, 9.59], [6.51, 7.58, 9.77], [1.73, 1.22, 10.35], [3.14, 9.02, 10.18], [7.3, 8.87, 10.46], [8.12, 1.49, 10.58], [9.4, 9.43, 10.66], [5.98, 0.85, 10.6], [10.0, 3.43, 10.57], [5.53, 6.95, 10.93], [2.54, 0.01, 11.06], [5.63, 3.02, 11.04], [9.67, 7.29, 11.09], [1.87, 3.36, 11.56], [3.34, 6.97, 11.39], [3.84, 4.78, 11.83], [1.18, 5.47, 11.7], [1.36, 9.54, 11.98], [3.79, 0.63, 11.93], [0.01, 6.4, 12.33], [5.08, 3.88, 12.33], [8.9, 9.62, 12.71], [6.46, 0.61, 12.71], [9.02, 5.5, 12.94], [6.34, 4.73, 12.94], [6.85, 6.85, 13.15], [8.51, 3.39, 13.15], [0.61, 7.29, 13.54], [4.51, 2.95, 13.54], [7.68, 0.0, 13.61], [0.39, 3.17, 13.67], [4.73, 7.06, 13.67], [4.29, 0.83, 14.06], [0.83, 9.41, 14.06], [2.17, 1.34, 14.27], [2.95, 8.9, 14.27], [7.06, 9.02, 14.5], [8.29, 1.22, 14.5], [3.84, 7.68, 14.89], [1.28, 2.56, 14.89], [7.06, 6.34, 15.27], [8.29, 3.9, 15.27], [2.17, 3.78, 15.5], [2.95, 6.46, 15.5], [4.29, 4.29, 15.71], [0.83, 5.95, 15.71], [4.73, 8.29, 16.1], [0.39, 1.95, 16.1], [7.68, 5.12, 16.16], [0.61, 8.06, 16.23], [4.51, 2.17, 16.23], [6.85, 8.51, 16.62], [8.51, 1.73, 16.62], [9.02, 9.85, 16.83], [6.34, 0.39, 16.83], [6.46, 4.51, 17.06], [8.9, 5.73, 17.06], [5.12, 1.28, 17.44], [10.24, 8.96, 17.44], [3.78, 4.51, 17.83], [1.34, 5.73, 17.83], [3.9, 0.39, 18.06], [1.22, 9.85, 18.06], [1.73, 1.73, 18.27], [3.39, 8.51, 18.27], [5.73, 2.17, 18.66], [9.62, 8.06, 18.66], [2.56, 5.12, 18.72], [5.5, 8.29, 18.79], [9.85, 1.95, 18.79], [9.41, 5.95, 19.18], [5.95, 4.29, 19.18], [7.29, 6.46, 19.39], [8.06, 3.78, 19.39], [1.95, 3.9, 19.62], [3.17, 6.34, 19.62], [8.96, 2.56, 20.0], [6.4, 7.68, 20.0], [1.95, 1.22, 20.39], [3.17, 9.02, 20.39], [7.29, 8.9, 20.62], [8.06, 1.34, 20.62], [9.41, 9.41, 20.83], [5.95, 0.83, 20.83], [9.85, 3.17, 21.22], [5.5, 7.06, 21.22], [2.56, 0.0, 21.28], [5.73, 2.95, 21.35], [9.62, 7.29, 21.35], [1.73, 3.39, 21.73], [3.39, 6.85, 21.73], [3.9, 4.73, 21.95], [1.22, 5.5, 21.95], [1.34, 9.54, 22.05], [3.73, 0.65, 22.22], [0.0, 6.4, 22.59], [5.14, 3.86, 22.55], [8.86, 9.65, 22.96], [6.44, 0.65, 22.97], [8.95, 5.55, 23.16], [6.42, 4.76, 23.0], [6.95, 6.78, 23.38], [8.5, 3.39, 23.61], [0.59, 7.25, 23.83], [4.59, 3.03, 23.85], [7.68, 0.05, 23.87], [0.53, 3.4, 23.86], [4.89, 6.56, 24.45], [4.29, 0.83, 24.26], [0.95, 9.31, 24.21], [2.23, 1.48, 24.64], [3.28, 8.66, 24.17], [6.96, 9.1, 24.73], [8.24, 1.27, 24.8], [3.92, 7.68, 25.32], [1.38, 2.79, 25.12], [7.71, 6.58, 25.6], [7.46, 3.97, 25.49], [2.32, 3.93, 25.83], [3.15, 6.47, 26.19], [4.37, 4.71, 25.89], [0.76, 5.89, 26.77], [4.87, 8.52, 26.32], [0.24, 2.5, 26.2], [7.59, 5.18, 26.54], [1.66, 8.56, 26.18], [6.93, 8.3, 26.7], [9.07, 1.29, 26.98], [9.37, 9.45, 26.19], [6.26, 5.56, 27.41], [8.96, 4.93, 27.38], [0.46, 9.04, 27.12], [0.63, 0.25, 27.81], [0.06, 7.65, 27.85], [5.29, 0.65, 43.57], [7.3, 4.21, 43.57], [4.73, 2.07, 43.75], [6.5, 5.52, 43.75], [7.55, 1.62, 42.5], [5.18, 2.99, 42.5], [6.79, 3.17, 42.47], [4.39, 4.53, 42.47], [5.5, 0.61, 41.09], [7.21, 4.02, 41.09], [4.74, 2.15, 41.11], [6.43, 5.55, 41.11], [7.55, 1.63, 39.78], [5.16, 2.99, 39.78], [6.79, 3.17, 39.78], [4.39, 4.53, 39.78], [5.51, 0.61, 38.43], [7.21, 4.02, 38.43], [4.74, 2.15, 38.43], [6.44, 5.55, 38.43], [7.55, 1.63, 37.09], [5.16, 2.99, 37.09], [6.79, 3.17, 37.09], [4.39, 4.53, 37.09], [5.51, 0.61, 35.75], [7.21, 4.02, 35.75], [4.74, 2.15, 35.75], [6.44, 5.55, 35.75], [7.55, 1.63, 34.4], [5.16, 2.99, 34.41], [6.79, 3.17, 34.41], [4.39, 4.53, 34.4], [5.5, 0.61, 33.08], [7.22, 4.03, 33.06], [4.74, 2.15, 33.07], [6.43, 5.55, 33.06], [7.55, 1.64, 31.78], [5.17, 3.01, 31.75], [6.8, 3.18, 31.73], [4.38, 4.52, 31.7], [5.46, 0.6, 30.38], [7.23, 4.04, 30.34], [4.74, 2.15, 30.39], [6.43, 5.52, 30.35], [7.29, 1.68, 29.38], [5.24, 3.19, 29.29], [6.77, 3.08, 29.1], [4.43, 4.48, 28.99], [9.39, 2.7, 43.57], [1.16, 6.26, 43.57], [8.82, 4.12, 43.75], [0.36, 7.57, 43.75], [1.4, 3.66, 42.5], [9.27, 5.04, 42.5], [0.64, 5.21, 42.47], [8.49, 6.58, 42.47], [9.6, 2.65, 41.09], [1.07, 6.07, 41.09], [8.84, 4.2, 41.11], [0.29, 7.6, 41.11], [1.41, 3.68, 39.78], [9.26, 5.04, 39.78], [0.65, 5.22, 39.78], [8.49, 6.58, 39.78], [9.6, 2.65, 38.43], [1.07, 6.07, 38.43], [8.84, 4.19, 38.43], [0.3, 7.6, 38.43], [1.41, 3.68, 37.09], [9.26, 5.04, 37.09], [0.65, 5.22, 37.09], [8.49, 6.58, 37.09], [9.6, 2.65, 35.75], [1.07, 6.07, 35.75], [8.84, 4.19, 35.75], [0.3, 7.6, 35.75], [1.41, 3.68, 34.4], [9.26, 5.04, 34.41], [0.65, 5.22, 34.41], [8.49, 6.58, 34.4], [9.61, 2.67, 33.06], [1.07, 6.07, 33.06], [8.85, 4.2, 33.05], [0.3, 7.6, 33.08], [1.41, 3.68, 31.74], [9.26, 5.06, 31.69], [0.66, 5.22, 31.68], [8.48, 6.57, 31.77], [9.6, 2.65, 30.35], [1.09, 6.12, 30.34], [8.86, 4.21, 30.3], [0.31, 7.59, 30.43], [1.2, 3.67, 29.27], [9.16, 5.21, 28.99], [0.72, 5.18, 28.93], [8.46, 6.61, 29.19], [3.25, 4.75, 43.57], [5.25, 8.31, 43.57], [2.68, 6.17, 43.75], [4.45, 9.61, 43.75], [5.5, 5.71, 42.5], [3.13, 7.09, 42.5], [4.74, 7.26, 42.47], [2.35, 8.62, 42.47], [3.46, 4.7, 41.09], [5.16, 8.12, 41.09], [2.7, 6.24, 41.11], [4.39, 9.65, 41.11], [5.51, 5.73, 39.78], [3.11, 7.09, 39.78], [4.74, 7.27, 39.78], [2.35, 8.63, 39.78], [3.46, 4.7, 38.43], [5.16, 8.11, 38.43], [2.69, 6.24, 38.43], [4.39, 9.65, 38.43], [5.51, 5.73, 37.09], [3.11, 7.09, 37.09], [4.74, 7.27, 37.09], [2.35, 8.63, 37.09], [3.46, 4.7, 35.75], [5.16, 8.11, 35.75], [2.69, 6.24, 35.75], [4.39, 9.65, 35.75], [5.51, 5.73, 34.4], [3.11, 7.09, 34.41], [4.74, 7.27, 34.41], [2.35, 8.63, 34.4], [3.46, 4.7, 33.05], [5.16, 8.11, 33.07], [2.69, 6.23, 33.06], [4.4, 9.65, 33.08], [5.5, 5.71, 31.69], [3.12, 7.09, 31.75], [4.74, 7.26, 31.74], [2.35, 8.62, 31.75], [3.47, 4.71, 30.29], [5.18, 8.08, 30.36], [2.71, 6.25, 30.34], [4.39, 9.64, 30.39], [5.48, 5.74, 28.93], [3.27, 7.32, 29.26], [4.79, 7.2, 29.07], [2.42, 8.6, 29.12], [7.34, 6.79, 43.57], [9.35, 0.12, 43.57], [6.78, 8.22, 43.75], [8.55, 1.42, 43.75], [9.59, 7.76, 42.5], [7.23, 9.14, 42.5], [8.84, 9.31, 42.47], [6.44, 0.43, 42.47], [7.55, 6.75, 41.09], [9.26, 10.16, 41.09], [6.79, 8.29, 41.11], [8.48, 1.46, 41.11], [9.6, 7.77, 39.78], [7.21, 9.14, 39.78], [8.84, 9.31, 39.78], [6.44, 0.44, 39.78], [7.55, 6.75, 38.43], [9.26, 10.16, 38.43], [6.79, 8.29, 38.43], [8.49, 1.46, 38.43], [9.6, 7.77, 37.09], [7.21, 9.14, 37.09], [8.84, 9.31, 37.09], [6.44, 0.44, 37.09], [7.55, 6.75, 35.75], [9.26, 10.16, 35.75], [6.79, 8.29, 35.75], [8.49, 1.46, 35.75], [9.6, 7.77, 34.4], [7.21, 9.14, 34.41], [8.84, 9.31, 34.41], [6.44, 0.44, 34.4], [7.55, 6.74, 33.08], [9.27, 10.16, 33.08], [6.78, 8.28, 33.09], [8.5, 1.46, 33.08], [9.6, 7.76, 31.76], [7.21, 9.14, 31.8], [8.83, 9.32, 31.76], [6.43, 0.44, 31.74], [7.52, 6.73, 30.41], [9.3, 10.15, 30.4], [6.77, 8.29, 30.45], [8.48, 1.47, 30.4], [9.45, 7.79, 29.2], [7.3, 9.36, 29.46], [8.78, 9.28, 29.16], [6.48, 0.39, 29.11], [1.2, 8.84, 43.57], [3.2, 2.16, 43.57], [0.63, 0.02, 43.75], [2.41, 3.47, 43.75], [3.45, 9.81, 42.5], [1.08, 0.95, 42.5], [2.69, 1.12, 42.47], [0.3, 2.48, 42.47], [1.41, 8.8, 41.09], [3.12, 1.97, 41.09], [0.65, 0.1, 41.11], [2.34, 3.51, 41.11], [3.46, 9.82, 39.78], [1.07, 0.95, 39.78], [2.69, 1.12, 39.78], [0.3, 2.48, 39.78], [1.41, 8.8, 38.43], [3.11, 1.97, 38.43], [0.65, 0.1, 38.43], [2.35, 3.51, 38.43], [3.46, 9.82, 37.09], [1.07, 0.95, 37.09], [2.69, 1.12, 37.09], [0.3, 2.48, 37.09], [1.41, 8.8, 35.75], [3.11, 1.97, 35.75], [0.65, 0.1, 35.75], [2.35, 3.51, 35.75], [3.46, 9.82, 34.4], [1.07, 0.95, 34.41], [2.69, 1.12, 34.41], [0.3, 2.48, 34.4], [1.41, 8.8, 33.07], [3.11, 1.97, 33.07], [0.65, 0.1, 33.08], [2.34, 3.51, 33.06], [3.45, 9.82, 31.76], [1.08, 0.95, 31.74], [2.7, 1.13, 31.75], [0.29, 2.49, 31.73], [1.4, 8.79, 30.39], [3.12, 1.97, 30.36], [0.66, 0.08, 30.43], [2.34, 3.52, 30.35], [3.26, 9.88, 29.28], [1.15, 1.01, 29.09], [2.73, 1.07, 29.13], [0.33, 2.45, 29.1]], "relaxed_positions_A": [[3.49, 2.33, 6.65], [5.06, 0.03, 6.69], [4.61, 1.43, 7.35], [4.05, 5.01, 7.8], [1.18, 4.82, 7.92], [3.74, 0.78, 8.66], [1.82, 2.1, 8.17], [3.84, 8.92, 7.92], [5.82, 2.28, 8.11], [2.65, 5.07, 8.6], [5.63, 8.19, 8.56], [9.8, 1.55, 8.55], [9.57, 5.41, 9.29], [5.77, 4.24, 8.91], [7.5, 6.41, 9.24], [8.19, 3.72, 8.91], [2.71, 3.66, 9.55], [2.65, 6.43, 9.47], [9.01, 2.44, 9.59], [6.51, 7.58, 9.77], [1.73, 1.22, 10.35], [3.14, 9.02, 10.18], [7.3, 8.87, 10.46], [8.12, 1.49, 10.58], [9.4, 9.43, 10.66], [5.98, 0.85, 10.6], [10.0, 3.43, 10.57], [5.53, 6.95, 10.93], [2.54, 0.01, 11.06], [5.63, 3.02, 11.04], [9.67, 7.29, 11.09], [1.87, 3.36, 11.56], [3.34, 6.97, 11.39], [3.84, 4.78, 11.83], [1.18, 5.47, 11.7], [1.36, 9.54, 11.98], [3.79, 0.63, 11.93], [0.01, 6.4, 12.33], [5.08, 3.88, 12.33], [8.9, 9.62, 12.71], [6.46, 0.61, 12.71], [9.02, 5.5, 12.94], [6.34, 4.73, 12.94], [6.85, 6.85, 13.15], [8.51, 3.39, 13.15], [0.61, 7.29, 13.54], [4.51, 2.95, 13.54], [7.68, 0.0, 13.61], [0.39, 3.17, 13.67], [4.73, 7.06, 13.67], [4.29, 0.83, 14.06], [0.83, 9.41, 14.06], [2.17, 1.34, 14.27], [2.95, 8.9, 14.27], [7.06, 9.02, 14.5], [8.29, 1.22, 14.5], [3.84, 7.68, 14.89], [1.28, 2.56, 14.89], [7.06, 6.34, 15.27], [8.29, 3.9, 15.27], [2.17, 3.78, 15.5], [2.95, 6.46, 15.5], [4.29, 4.29, 15.71], [0.83, 5.95, 15.71], [4.73, 8.29, 16.1], [0.39, 1.95, 16.1], [7.68, 5.12, 16.16], [0.61, 8.06, 16.23], [4.51, 2.17, 16.23], [6.85, 8.51, 16.62], [8.51, 1.73, 16.62], [9.02, 9.85, 16.83], [6.34, 0.39, 16.83], [6.46, 4.51, 17.06], [8.9, 5.73, 17.06], [5.12, 1.28, 17.44], [10.24, 8.96, 17.44], [3.78, 4.51, 17.83], [1.34, 5.73, 17.83], [3.9, 0.39, 18.06], [1.22, 9.85, 18.06], [1.73, 1.73, 18.27], [3.39, 8.51, 18.27], [5.73, 2.17, 18.66], [9.62, 8.06, 18.66], [2.56, 5.12, 18.72], [5.5, 8.29, 18.79], [9.85, 1.95, 18.79], [9.41, 5.95, 19.18], [5.95, 4.29, 19.18], [7.29, 6.46, 19.39], [8.06, 3.78, 19.39], [1.95, 3.9, 19.62], [3.17, 6.34, 19.62], [8.96, 2.56, 20.0], [6.4, 7.68, 20.0], [1.95, 1.22, 20.39], [3.17, 9.02, 20.39], [7.29, 8.9, 20.62], [8.06, 1.34, 20.62], [9.41, 9.41, 20.83], [5.95, 0.83, 20.83], [9.85, 3.17, 21.22], [5.5, 7.06, 21.22], [2.56, 0.0, 21.28], [5.73, 2.95, 21.35], [9.62, 7.29, 21.35], [1.73, 3.39, 21.73], [3.39, 6.85, 21.73], [3.9, 4.73, 21.95], [1.22, 5.5, 21.95], [1.33, 9.54, 22.05], [3.73, 0.65, 22.23], [0.0, 6.4, 22.58], [5.14, 3.86, 22.55], [8.85, 9.62, 22.95], [6.44, 0.66, 22.97], [8.94, 5.55, 23.15], [6.41, 4.76, 23.01], [6.95, 6.78, 23.37], [8.49, 3.39, 23.59], [0.58, 7.24, 23.84], [4.6, 3.03, 23.86], [7.68, 0.04, 23.86], [0.49, 3.4, 23.86], [4.88, 6.54, 24.48], [4.27, 0.83, 24.25], [0.94, 9.31, 24.2], [2.23, 1.5, 24.59], [3.28, 8.64, 24.15], [6.95, 9.11, 24.74], [8.26, 1.26, 24.78], [3.89, 7.68, 25.33], [1.37, 2.79, 25.11], [7.71, 6.58, 25.58], [7.46, 3.95, 25.48], [2.3, 3.96, 25.78], [3.14, 6.46, 26.22], [4.37, 4.72, 25.88], [0.76, 5.87, 26.77], [4.85, 8.54, 26.31], [0.26, 2.47, 26.22], [7.59, 5.17, 26.53], [1.7, 8.6, 26.17], [6.9, 8.28, 26.69], [9.06, 1.25, 26.94], [9.4, 9.43, 26.17], [6.27, 5.57, 27.41], [8.96, 4.92, 27.38], [0.49, 9.04, 27.11], [0.63, 0.24, 27.81], [0.1, 7.64, 27.84], [5.3, 0.65, 43.58], [7.3, 4.21, 43.59], [4.73, 2.07, 43.76], [6.51, 5.52, 43.76], [7.55, 1.62, 42.51], [5.18, 2.99, 42.51], [6.79, 3.17, 42.48], [4.4, 4.53, 42.48], [5.51, 0.61, 41.11], [7.22, 4.02, 41.11], [4.75, 2.15, 41.12], [6.44, 5.56, 41.12], [7.56, 1.63, 39.79], [5.17, 3.0, 39.79], [6.79, 3.17, 39.79], [4.4, 4.53, 39.79], [5.51, 0.61, 38.45], [7.21, 4.02, 38.45], [4.75, 2.15, 38.45], [6.44, 5.56, 38.45], [7.56, 1.63, 37.1], [5.17, 3.0, 37.1], [6.79, 3.17, 37.1], [4.4, 4.53, 37.1], [5.51, 0.61, 35.76], [7.21, 4.02, 35.76], [4.75, 2.15, 35.76], [6.44, 5.56, 35.76], [7.56, 1.63, 34.42], [5.17, 3.0, 34.42], [6.79, 3.17, 34.42], [4.4, 4.53, 34.42], [5.51, 0.61, 33.08], [7.22, 4.03, 33.07], [4.75, 2.15, 33.08], [6.43, 5.55, 33.07], [7.56, 1.64, 31.78], [5.17, 3.01, 31.76], [6.8, 3.18, 31.74], [4.38, 4.53, 31.71], [5.47, 0.6, 30.38], [7.24, 4.04, 30.34], [4.75, 2.16, 30.39], [6.44, 5.53, 30.35], [7.3, 1.68, 29.36], [5.24, 3.19, 29.28], [6.76, 3.09, 29.09], [4.42, 4.48, 28.99], [9.39, 2.7, 43.58], [1.16, 6.26, 43.59], [8.83, 4.12, 43.76], [0.36, 7.57, 43.76], [1.41, 3.67, 42.51], [9.28, 5.04, 42.51], [0.65, 5.22, 42.48], [8.49, 6.58, 42.48], [9.6, 2.66, 41.11], [1.07, 6.07, 41.11], [8.84, 4.2, 41.12], [0.29, 7.6, 41.12], [1.41, 3.68, 39.79], [9.26, 5.04, 39.79], [0.65, 5.22, 39.79], [8.49, 6.58, 39.79], [9.6, 2.66, 38.45], [1.07, 6.07, 38.45], [8.84, 4.2, 38.45], [0.3, 7.6, 38.45], [1.41, 3.68, 37.1], [9.26, 5.04, 37.1], [0.65, 5.22, 37.1], [8.49, 6.58, 37.1], [9.6, 2.66, 35.76], [1.07, 6.07, 35.76], [8.84, 4.2, 35.76], [0.3, 7.6, 35.76], [1.41, 3.68, 34.42], [9.26, 5.04, 34.42], [0.65, 5.22, 34.42], [8.49, 6.58, 34.42], [9.61, 2.67, 33.07], [1.07, 6.07, 33.06], [8.85, 4.2, 33.06], [0.3, 7.6, 33.09], [1.42, 3.68, 31.74], [9.26, 5.05, 31.7], [0.66, 5.23, 31.68], [8.48, 6.57, 31.77], [9.6, 2.65, 30.35], [1.1, 6.12, 30.34], [8.86, 4.21, 30.3], [0.31, 7.6, 30.43], [1.22, 3.68, 29.26], [9.16, 5.2, 28.99], [0.73, 5.17, 28.92], [8.48, 6.6, 29.19], [3.25, 4.75, 43.58], [5.26, 8.31, 43.59], [2.68, 6.17, 43.76], [4.46, 9.62, 43.76], [5.5, 5.71, 42.51], [3.13, 7.09, 42.51], [4.74, 7.26, 42.48], [2.35, 8.63, 42.48], [3.46, 4.7, 41.11], [5.17, 8.12, 41.11], [2.7, 6.25, 41.12], [4.39, 9.65, 41.12], [5.51, 5.73, 39.79], [3.12, 7.09, 39.79], [4.75, 7.27, 39.79], [2.35, 8.63, 39.79], [3.46, 4.7, 38.45], [5.17, 8.12, 38.45], [2.7, 6.24, 38.45], [4.4, 9.65, 38.45], [5.51, 5.73, 37.1], [3.12, 7.09, 37.1], [4.75, 7.27, 37.1], [2.35, 8.63, 37.1], [3.46, 4.7, 35.76], [5.17, 8.12, 35.76], [2.7, 6.24, 35.76], [4.4, 9.65, 35.76], [5.51, 5.73, 34.42], [3.12, 7.09, 34.42], [4.75, 7.27, 34.42], [2.35, 8.63, 34.42], [3.47, 4.7, 33.06], [5.16, 8.11, 33.08], [2.69, 6.24, 33.07], [4.4, 9.65, 33.09], [5.51, 5.71, 31.7], [3.13, 7.09, 31.75], [4.74, 7.26, 31.74], [2.36, 8.62, 31.76], [3.47, 4.72, 30.29], [5.18, 8.08, 30.36], [2.71, 6.26, 30.34], [4.4, 9.65, 30.4], [5.48, 5.74, 28.93], [3.27, 7.31, 29.25], [4.79, 7.2, 29.07], [2.43, 8.61, 29.12], [7.35, 6.8, 43.58], [9.35, 0.12, 43.59], [6.78, 8.22, 43.76], [8.55, 1.42, 43.76], [9.6, 7.76, 42.51], [7.23, 9.14, 42.51], [8.84, 9.31, 42.48], [6.44, 0.44, 42.48], [7.55, 6.75, 41.11], [9.26, 10.17, 41.11], [6.8, 8.29, 41.12], [8.49, 1.46, 41.12], [9.6, 7.78, 39.79], [7.21, 9.14, 39.79], [8.84, 9.31, 39.79], [6.44, 0.44, 39.79], [7.56, 6.75, 38.45], [9.26, 10.16, 38.45], [6.79, 8.29, 38.45], [8.49, 1.46, 38.45], [9.6, 7.78, 37.1], [7.21, 9.14, 37.1], [8.84, 9.31, 37.1], [6.44, 0.44, 37.1], [7.56, 6.75, 35.76], [9.26, 10.16, 35.76], [6.79, 8.29, 35.76], [8.49, 1.46, 35.76], [9.6, 7.78, 34.42], [7.21, 9.14, 34.42], [8.84, 9.31, 34.42], [6.44, 0.44, 34.42], [7.55, 6.74, 33.09], [9.27, 10.16, 33.09], [6.79, 8.28, 33.1], [8.5, 1.47, 33.09], [9.6, 7.76, 31.76], [7.21, 9.14, 31.81], [8.84, 9.32, 31.77], [6.44, 0.45, 31.75], [7.54, 6.73, 30.4], [9.31, 10.15, 30.4], [6.77, 8.3, 30.45], [8.48, 1.47, 30.39], [9.46, 7.79, 29.18], [7.3, 9.36, 29.44], [8.79, 9.28, 29.15], [6.49, 0.4, 29.11], [1.2, 8.84, 43.58], [3.21, 2.17, 43.59], [0.64, 0.03, 43.76], [2.41, 3.47, 43.76], [3.45, 9.81, 42.51], [1.09, 0.95, 42.51], [2.7, 1.12, 42.48], [0.3, 2.48, 42.48], [1.41, 8.8, 41.11], [3.12, 1.98, 41.11], [0.65, 0.1, 41.12], [2.34, 3.51, 41.12], [3.46, 9.82, 39.79], [1.07, 0.95, 39.79], [2.7, 1.12, 39.79], [0.3, 2.48, 39.79], [1.41, 8.8, 38.45], [3.12, 1.97, 38.45], [0.65, 0.1, 38.45], [2.35, 3.51, 38.45], [3.46, 9.82, 37.1], [1.07, 0.95, 37.1], [2.7, 1.12, 37.1], [0.3, 2.48, 37.1], [1.41, 8.8, 35.76], [3.12, 1.97, 35.76], [0.65, 0.1, 35.76], [2.35, 3.51, 35.76], [3.46, 9.82, 34.42], [1.07, 0.95, 34.42], [2.7, 1.12, 34.42], [0.3, 2.48, 34.42], [1.42, 8.8, 33.08], [3.12, 1.97, 33.08], [0.65, 0.1, 33.09], [2.35, 3.51, 33.07], [3.46, 9.82, 31.76], [1.08, 0.95, 31.74], [2.71, 1.13, 31.75], [0.3, 2.5, 31.74], [1.41, 8.79, 30.38], [3.12, 1.97, 30.35], [0.66, 0.09, 30.43], [2.34, 3.53, 30.36], [3.27, 9.89, 29.28], [1.15, 1.02, 29.08], [2.74, 1.07, 29.13], [0.34, 2.45, 29.1]], "largest_force_eV_per_A": 0.077}, "notes_on_the_results": {"warnings": ["Bi₄Si₃O₁₂'s bare levels, and so the dipole, are those of its partly filled plane, and may be far from a real surface's. So may the line-up, where the crystals hardly bond.", "The joined cell has rearranged, moving an atom of O in Bi₄Si₃O₁₂ by 1.3 Å, and another search could end elsewhere.", "Alone, the slab of Bi₄Si₃O₁₂ has rearranged, moving an atom of O by 1.6 Å. Its bare levels are that slab's, and the work is measured against it.", "The comparison with measurements had no search of the whole zone, and took every spin–orbit shift from r²SCAN, so it doesn't test how the edges of Bi₄Si₃O₁₂ are found here."]}, "run_times": ["structure search with the learned potential PET-MAD and D3 (392 atoms): 3,184 s on 16 vCPUs (AMD EPYC).", "r²SCAN+rVV10 potentials and edges of a bulk crystal in our DFT code, 2 runs (4 to 38 atoms): 3 to 25 s each on 16 vCPUs (AMD EPYC).", "HSE06 band edges of a bulk crystal in our DFT code (38 atoms): 42 s on 60 vCPUs (AMD EPYC).", "HSE06 band edges of a bulk crystal in our DFT code (4 atoms): 4 s on 16 vCPUs (AMD EPYC).", "r²SCAN+rVV10 relaxation of a slab in our DFT code, 3 runs (152 to 392 atoms): 253 to 445 s each on 16 vCPUs (AMD EPYC, Intel Xeon).", "r²SCAN+rVV10 single point of a slab in our DFT code, 3 runs (152 to 392 atoms): 48 to 280 s each on 16 vCPUs (AMD EPYC, Intel Xeon).", "HSE06 band edges of Bi₄Si₃O₁₂, at listed points and over the zone, in our DFT code (38 atoms): 83 s on 16 vCPUs (Intel Xeon).", "HSE06 band edges of Bi₄Si₃O₁₂ over the zone, without and with spin–orbit coupling, each started from r²SCAN, in our DFT code (38 atoms): 3,776 s on 16 vCPUs (Intel Xeon).", "HSE06 band edges of BeO, at listed points and over the zone, in our DFT code (4 atoms): 6 s on 16 vCPUs (AMD EPYC)."]}